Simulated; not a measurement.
{"formula": "Rb6MnSe4", "space_group": "P6_3mc", "property": "Bader charges", "method": {"name": "r²SCAN+rVV10, with Bader's analysis of the density", "program": "our DFT code", "known_error": "In our tests on over 100 crystals, our DFT code's and VASP's mean charges of an element differed by 0.01 e in the median, and by about 0.3 e at most, in perchlorates, where our DFT code's match a calculation with all the electrons."}, "notes": ["A Bader charge is not an oxidation state: in a salt it's usually smaller, and in an alloy it also counts how the atoms share the space.", "Our own script averages the atoms' charges, and gives any maximum of the density on a bond between two like atoms of a non-metal or metalloid to those atoms.", "The remaining notes are on the crystal's structure and ground state.", "Without a U, the gap in r²SCAN+rVV10 of a compound with moments on an open d shell can be several times too narrow.", "r²SCAN+rVV10 can choose the wrong magnetic order, or give one to a crystal that really has none."], "structure": {"cell": {"a": 10.58, "c": 8.166}, "sites": [["Rb", "6c", 0.147, 0.853, 0], ["Rb", "6c", 0.4728, 0.5272, 0.3158], ["Mn", "2b", "1/3", "2/3", 0.7007], ["Se", "2b", "1/3", "2/3", 0.0176], ["Se", "6c", 0.1986, 0.8014, 0.6036]], "relaxed_in": "r²SCAN+rVV10", "starting_structure": "a guess, made by putting other elements into another crystal's structure, and relaxing or resizing it with learned potentials"}, "values": {"mean_charges_e": {"Rb": 0.77, "Mn": 1.05, "Se": -1.41}, "mean_basin_volumes_Å3": {"Rb": 29.8, "Mn": 15.4, "Se": 46.0}}, "ground_state": {"method": "r²SCAN+rVV10", "program": "our DFT code", "energy_above_hull_meV_per_atom": 0, "magnetic_order": "antiferromagnetic"}, "notes_on_the_results": {"notes": ["The basins leave out 4% of the cell, where the density is under 0.001 electrons per bohr³.", "The remaining notes are on the crystal's structure and ground state.", "The spins lie 7.3 Å or more apart and hardly couple, so they would be paramagnetic at all but the lowest temperatures."]}, "run_times": {"this_property": ["Our DFT code, r²SCAN+rVV10 single point with Bader charges (44 atoms, 40 k-points, spin-polarised): 9.4 min on 16 vCPUs (Intel Xeon)."]}}